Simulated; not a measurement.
{"series": "Reactions of MoO2I2 in the gas: addition at Mo–O", "what_changes": "the other molecule", "about": "These values are gathered from the members' own records, and the series may have further members that aren't given here. A pair of members is compared in the methods that have both. The methods disagree on it if two put it in opposite orders, each by more than any stated margin, and it's otherwise too close to tell if one is within that margin. Signs are counted likewise. A percentage is null where the mean size is within the margin. Agreement between methods doesn't show that they're right.", "quantities": [{"quantity": "the reaction's enthalpy at 298 K, in kJ/mol", "methods_and_checks": ["Single points in def2-TZVPD in PySCF, on ωB97X-D3(BJ) structures (or in a few cases ωB97X-V's) that the learned potential OrbMol-v2 proposed, with harmonic thermal terms. Each is one reaction of free molecules in the gas, which was listed by rule, and the pair may react faster in another way. Against measurements on small molecules, ωB97M-V missed three of our five marks. Its reaction enthalpies are off by 7 kJ/mol on average (8%) in 27 cases with no transition metal, which passed, and by 20 (24%) in 14 with one, which missed. Its 16 rates of abstraction are off threefold on average, which passed. Its 12 other rates are off twentyfold, and their changes between like cases by 106%, which missed. The worst are its only two of transition metals: Ti(NMe2)4 with NH3 is ten million times too slow, for no known reason, and Fe(CO)4 with H2, which changes spin, 20,000 times too fast. Its 20 activation energies are off by 7 kJ/mol (42%), which missed. In that order CCSD(T), which lacks that Ti case, is off by 6%, 16%, elevenfold, eightfold and 21%. Four more cases have no calculated rate. Nearly all the rates are of silanes and germanes, and none is of Mo, W, Ru, Rh or Ir, nor of an exchange between centres, a silylation, an addition to an oxo or a transfer of O."], "members": [{"member": "MoO2I2 + BH3 → MoH(O)(BH2O)I2", "note": "Its own record has doubts.", "ωB97M-V": -113.3, "PW6B95-D3(BJ)": -112.0, "PBE0-D3(BJ)": -114.0, "r²SCAN-D4": -100.8}, {"member": "MoO2I2 + CH3OH → MoO(CH3O)(OH)I2", "note": "Its own record has doubts.", "ωB97M-V": -32.9, "PW6B95-D3(BJ)": -32.4, "PBE0-D3(BJ)": -35.7, "r²SCAN-D4": -43.0}, {"member": "MoO2I2 + H2 → MoH(O)(OH)I2", "note": "Its own record has doubts.", "ωB97M-V": 20.6, "PW6B95-D3(BJ)": 32.0, "PBE0-D3(BJ)": 22.5, "r²SCAN-D4": 43.9}, {"member": "MoO2I2 + H2O → MoO(OH)2I2", "note": "Its own record has doubts.", "ωB97M-V": -0.2, "PW6B95-D3(BJ)": 2.7, "PBE0-D3(BJ)": -0.8, "r²SCAN-D4": -8.6}, {"member": "MoO2I2 + HCl → MoO(OH)ClI2", "note": "Its own record has doubts.", "ωB97M-V": 5.0, "PW6B95-D3(BJ)": -1.9, "PBE0-D3(BJ)": -3.8, "r²SCAN-D4": -0.6}, {"member": "MoO2I2 + HI → MoO(OH)I3", "note": "Its own record has doubts.", "ωB97M-V": 7.5, "PW6B95-D3(BJ)": -6.5, "PBE0-D3(BJ)": -7.8, "r²SCAN-D4": 1.6}, {"member": "MoO2I2 + N2H4 → MoO(NH2NH)(OH)I2", "note": "Its own record has doubts.", "ωB97M-V": -50.6, "PW6B95-D3(BJ)": -50.1, "PBE0-D3(BJ)": -54.6, "r²SCAN-D4": -49.7}, {"member": "MoO2I2 + NH3 → MoO(NH2)(OH)I2", "note": "Its own record has doubts.", "ωB97M-V": 20.1, "PW6B95-D3(BJ)": 21.9, "PBE0-D3(BJ)": 16.1, "r²SCAN-D4": 17.6}, {"member": "MoO2I2 + Si2H6 → MoO(SiH3O)(SiH3)I2", "note": "Its own record has doubts.", "ωB97M-V": -83.9, "PW6B95-D3(BJ)": -78.1, "PBE0-D3(BJ)": -69.5, "r²SCAN-D4": -48.7}, {"member": "MoO2I2 + SiH2Cl2 → MoO(SiH2ClO)ClI2", "note": "Its own record has doubts.", "ωB97M-V": -18.2, "PW6B95-D3(BJ)": -29.9, "PBE0-D3(BJ)": -24.6, "r²SCAN-D4": -24.3}, {"member": "MoO2I2 + SiH4 → MoH(O)(SiH3O)I2", "note": "Its own record has doubts.", "ωB97M-V": -68.6, "PW6B95-D3(BJ)": -61.4, "PBE0-D3(BJ)": -62.7, "r²SCAN-D4": -48.5}, {"member": "MoO2I2 + SiH4 → MoO(SiH3)(OH)I2", "note": "Its own record has doubts.", "ωB97M-V": 21.2, "PW6B95-D3(BJ)": 24.9, "PBE0-D3(BJ)": 19.9, "r²SCAN-D4": 50.3}], "agreement": {"margin": 4.0, "all methods": {"on_each_member's_sign": {"agree": 9, "disagree": 1, "too_close_to_tell": 2}, "on_each_pair's_order": {"agree": 56, "disagree": 3, "too_close_to_tell": 7}}, "PW6B95-D3(BJ) against ωB97M-V": {"on_each_member's_sign": {"agree": 9, "disagree": 1, "too_close_to_tell": 2}, "on_each_pair's_order": {"agree": 59, "disagree": 2, "too_close_to_tell": 5}, "mean_difference": 0.208, "mean_absolute_difference_as_percent_of_the_mean_size": 15.3, "mean_absolute_difference_in_changes_between_members_as_percent_of_their_mean_size": 16.2}, "PBE0-D3(BJ) against ωB97M-V": {"on_each_member's_sign": {"agree": 9, "disagree": 1, "too_close_to_tell": 2}, "on_each_pair's_order": {"agree": 60, "disagree": 1, "too_close_to_tell": 5}, "mean_difference": -1.81, "mean_absolute_difference_as_percent_of_the_mean_size": 15.0, "mean_absolute_difference_in_changes_between_members_as_percent_of_their_mean_size": 15.8}, "r²SCAN-D4 against ωB97M-V": {"on_each_member's_sign": {"agree": 9, "disagree": 0, "too_close_to_tell": 3}, "on_each_pair's_order": {"agree": 59, "disagree": 0, "too_close_to_tell": 7}, "mean_difference": 6.87, "mean_absolute_difference_as_percent_of_the_mean_size": 36.1, "mean_absolute_difference_in_changes_between_members_as_percent_of_their_mean_size": 35.5}}}, {"quantity": "the enthalpy of the fastest path's highest saddle over the free reactants at 298 K, in kJ/mol", "methods_and_checks": ["Single points in def2-TZVPD in PySCF, on ωB97X-D3(BJ) structures (or in a few cases ωB97X-V's) that the learned potential OrbMol-v2 proposed, with harmonic thermal terms. Each is one reaction of free molecules in the gas, which was listed by rule, and the pair may react faster in another way. Against measurements on small molecules, ωB97M-V missed three of our five marks. Its reaction enthalpies are off by 7 kJ/mol on average (8%) in 27 cases with no transition metal, which passed, and by 20 (24%) in 14 with one, which missed. Its 16 rates of abstraction are off threefold on average, which passed. Its 12 other rates are off twentyfold, and their changes between like cases by 106%, which missed. The worst are its only two of transition metals: Ti(NMe2)4 with NH3 is ten million times too slow, for no known reason, and Fe(CO)4 with H2, which changes spin, 20,000 times too fast. Its 20 activation energies are off by 7 kJ/mol (42%), which missed. In that order CCSD(T), which lacks that Ti case, is off by 6%, 16%, elevenfold, eightfold and 21%. Four more cases have no calculated rate. Nearly all the rates are of silanes and germanes, and none is of Mo, W, Ru, Rh or Ir, nor of an exchange between centres, a silylation, an addition to an oxo or a transfer of O."], "members": [{"member": "MoO2I2 + BH3 → MoH(O)(BH2O)I2", "note": "Its own record has doubts.", "ωB97M-V": -68.7, "PW6B95-D3(BJ)": -68.8, "PBE0-D3(BJ)": -71.8, "r²SCAN-D4": -60.4}, {"member": "MoO2I2 + CH3OH → MoO(CH3O)(OH)I2", "note": "Its own record has doubts.", "ωB97M-V": 70.3, "PW6B95-D3(BJ)": 65.0, "PBE0-D3(BJ)": 59.8, "r²SCAN-D4": 50.4}, {"member": "MoO2I2 + H2 → MoH(O)(OH)I2", "note": "Its own record has doubts.", "ωB97M-V": 171.9, "PW6B95-D3(BJ)": 172.6, "PBE0-D3(BJ)": 159.4, "r²SCAN-D4": 168.1}, {"member": "MoO2I2 + H2O → MoO(OH)2I2", "note": "Its own record has doubts.", "ωB97M-V": 76.3, "PW6B95-D3(BJ)": 73.0, "PBE0-D3(BJ)": 66.5, "r²SCAN-D4": 57.2}, {"member": "MoO2I2 + HCl → MoO(OH)ClI2", "note": "Its own record has doubts.", "ωB97M-V": 59.7, "PW6B95-D3(BJ)": 51.0, "PBE0-D3(BJ)": 44.1, "r²SCAN-D4": 39.7}, {"member": "MoO2I2 + HI → MoO(OH)I3", "note": "Its own record has doubts.", "ωB97M-V": 62.8, "PW6B95-D3(BJ)": 48.2, "PBE0-D3(BJ)": 40.6, "r²SCAN-D4": 41.1}, {"member": "MoO2I2 + N2H4 → MoO(NH2NH)(OH)I2", "note": "Its own record has doubts.", "ωB97M-V": 55.2, "PW6B95-D3(BJ)": 49.1, "PBE0-D3(BJ)": 41.7, "r²SCAN-D4": 37.5}, {"member": "MoO2I2 + NH3 → MoO(NH2)(OH)I2", "note": "Its own record has doubts.", "ωB97M-V": 98.0, "PW6B95-D3(BJ)": 95.0, "PBE0-D3(BJ)": 84.7, "r²SCAN-D4": 83.4}, {"member": "MoO2I2 + Si2H6 → MoO(SiH3O)(SiH3)I2", "note": "Its own record has doubts.", "ωB97M-V": 124.0, "PW6B95-D3(BJ)": 111.4, "PBE0-D3(BJ)": 116.7, "r²SCAN-D4": 133.0}, {"member": "MoO2I2 + SiH2Cl2 → MoO(SiH2ClO)ClI2", "note": "Its own record has doubts.", "ωB97M-V": 75.4, "PW6B95-D3(BJ)": 59.0, "PBE0-D3(BJ)": 61.9, "r²SCAN-D4": 63.7}, {"member": "MoO2I2 + SiH4 → MoH(O)(SiH3O)I2", "note": "Its own record has doubts.", "ωB97M-V": 83.4, "PW6B95-D3(BJ)": 74.5, "PBE0-D3(BJ)": 71.5, "r²SCAN-D4": 78.9}, {"member": "MoO2I2 + SiH4 → MoO(SiH3)(OH)I2", "note": "Its own record has doubts.", "ωB97M-V": 172.6, "PW6B95-D3(BJ)": 164.5, "PBE0-D3(BJ)": 153.2, "r²SCAN-D4": 168.5}], "agreement": {"margin": 4.0, "all methods": {"on_each_member's_sign": {"agree": 12, "disagree": 0}, "on_each_pair's_order": {"agree": 59, "disagree": 2, "too_close_to_tell": 5}}, "PW6B95-D3(BJ) against ωB97M-V": {"on_each_member's_sign": {"agree": 12, "disagree": 0}, "on_each_pair's_order": {"agree": 59, "disagree": 1, "too_close_to_tell": 6}, "mean_difference": -7.2, "mean_absolute_difference_as_percent_of_the_mean_size": 7.9, "mean_absolute_difference_in_changes_between_members_as_percent_of_their_mean_size": 9.7}, "PBE0-D3(BJ) against ωB97M-V": {"on_each_member's_sign": {"agree": 12, "disagree": 0}, "on_each_pair's_order": {"agree": 60, "disagree": 0, "too_close_to_tell": 6}, "mean_difference": -12.7, "mean_absolute_difference_as_percent_of_the_mean_size": 13.6, "mean_absolute_difference_in_changes_between_members_as_percent_of_their_mean_size": 8.7}, "r²SCAN-D4 against ωB97M-V": {"on_each_member's_sign": {"agree": 12, "disagree": 0}, "on_each_pair's_order": {"agree": 61, "disagree": 0, "too_close_to_tell": 5}, "mean_difference": -9.98, "mean_absolute_difference_as_percent_of_the_mean_size": 13.8, "mean_absolute_difference_in_changes_between_members_as_percent_of_their_mean_size": 18.8}}}]}